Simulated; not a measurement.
{"series": "Wet etching by OH⁻, with 3 further water molecules: Ge(SiH₃)–SiH₃, with OH or F on the centre", "what_changes": "the number of F groups on the centre", "about": "These values are gathered from the members' own records, and the series may have further members that aren't given here. A pair of members is compared in the methods that have both. The methods disagree on it if two put it in opposite orders, each by more than any stated margin, and it's otherwise too close to tell if one is within that margin. Signs are counted likewise. A percentage is null where the mean size is within the margin. Agreement between methods doesn't show that they're right.", "quantities": [{"quantity": "the free-energy barrier at 25 °C, in kJ/mol, as the largest rise from the separate reactants, their complex or an intermediate", "methods_and_checks": ["Each cluster is a free molecule, whose name gives the bond that breaks after a dash, or as atoms 1 and 2 of its SMILES, and one step's rate isn't a film's etch rate. The functionals' values are def2-TZVPD single points by PySCF 2.15.1, in SMD water unless another continuum is named, on B3LYP-D4's structures, which a learned potential proposed, and with B3LYP-D4's vibrations. Any CCSD(T) is Psi4 1.11's DLPNO, with MP2's correction to the basis limit and ωB97M-V's solvation. The separate reactants are the cluster alone, and the etchant with its waters, each at 1 mol/L but for water, which is pure. Every method's barrier is along the path whose top is the lowest found by ωB97M-V, though it may start from a minimum beside that path, and every method's highest free energy is on that same path, which needn't be the lowest by the other methods. These calculations missed their check against measurements. ωB97M-V's barriers are 13 kJ/mol (17%) off on average for molecules in water, and order 49 of 53 clearly different pairs rightly, but its differences are about as far off as the measured ones are large. Against films' etch rates it's 27 kJ/mol (30%) off for Si, Ge and their compounds, and 44 (54%) too low for metals' oxides. It orders only 24 of 35 clear pairs of films rightly, and wrongly makes nitride faster than silica in dilute HF, and Ge slower than Si in H₂O₂.", "Water's own path also runs in such a bath, so a barrier above water's doesn't mean that this etchant slows the step."], "members": [{"member": "Ge(SiH₃)(OH)₂–SiH₃", "note": "Associative.", "ωB97M-V": 77.1, "PBE0-D3(BJ)": 74.6, "r²SCAN-D4": 71.3, "LC-ωPBE-D3(BJ)": 89.6, "CCSD(T)": 81.8, "ωB97M-V in C-PCM": 67.3}, {"member": "Ge(SiH₃)(OH)F–SiH₃", "note": "Associative.", "ωB97M-V": 88.7, "PBE0-D3(BJ)": 80.5, "r²SCAN-D4": 85.6, "LC-ωPBE-D3(BJ)": 96.5, "ωB97M-V in C-PCM": 86.8}, {"member": "Ge(SiH₃)F₂–SiH₃", "note": "Associative.", "ωB97M-V": 119.6, "PBE0-D3(BJ)": 108.6, "r²SCAN-D4": 109.5, "LC-ωPBE-D3(BJ)": 125.4, "ωB97M-V in C-PCM": 117.9}], "agreement": {"margin": 4.0, "all methods": {"on_each_member's_sign": {"agree": 3, "disagree": 0}, "on_each_pair's_order": {"agree": 3, "disagree": 0}}, "PBE0-D3(BJ) against ωB97M-V": {"on_each_member's_sign": {"agree": 3, "disagree": 0}, "on_each_pair's_order": {"agree": 3, "disagree": 0}, "mean_difference": -7.23, "mean_absolute_difference_as_percent_of_the_mean_size": 7.6, "mean_absolute_difference_in_changes_between_members_as_percent_of_their_mean_size": 20.0}, "r²SCAN-D4 against ωB97M-V": {"on_each_member's_sign": {"agree": 3, "disagree": 0}, "on_each_pair's_order": {"agree": 3, "disagree": 0}, "mean_difference": -6.33, "mean_absolute_difference_as_percent_of_the_mean_size": 6.7, "mean_absolute_difference_in_changes_between_members_as_percent_of_their_mean_size": 16.5}, "LC-ωPBE-D3(BJ) against ωB97M-V": {"on_each_member's_sign": {"agree": 3, "disagree": 0}, "on_each_pair's_order": {"agree": 3, "disagree": 0}, "mean_difference": 8.7, "mean_absolute_difference_as_percent_of_the_mean_size": 9.1, "mean_absolute_difference_in_changes_between_members_as_percent_of_their_mean_size": 15.8}, "ωB97M-V in C-PCM against ωB97M-V": {"on_each_member's_sign": {"agree": 3, "disagree": 0}, "on_each_pair's_order": {"agree": 3, "disagree": 0}, "mean_difference": -4.47, "mean_absolute_difference_as_percent_of_the_mean_size": 4.7, "mean_absolute_difference_in_changes_between_members_as_percent_of_their_mean_size": 19.1}}}, {"quantity": "the path's highest free energy above the separate reactants at 25 °C, in kJ/mol", "methods_and_checks": ["Each cluster is a free molecule, whose name gives the bond that breaks after a dash, or as atoms 1 and 2 of its SMILES, and one step's rate isn't a film's etch rate. The functionals' values are def2-TZVPD single points by PySCF 2.15.1, in SMD water unless another continuum is named, on B3LYP-D4's structures, which a learned potential proposed, and with B3LYP-D4's vibrations. Any CCSD(T) is Psi4 1.11's DLPNO, with MP2's correction to the basis limit and ωB97M-V's solvation. The separate reactants are the cluster alone, and the etchant with its waters, each at 1 mol/L but for water, which is pure. Every method's barrier is along the path whose top is the lowest found by ωB97M-V, though it may start from a minimum beside that path, and every method's highest free energy is on that same path, which needn't be the lowest by the other methods. These calculations missed their check against measurements. ωB97M-V's barriers are 13 kJ/mol (17%) off on average for molecules in water, and order 49 of 53 clearly different pairs rightly, but its differences are about as far off as the measured ones are large. Against films' etch rates it's 27 kJ/mol (30%) off for Si, Ge and their compounds, and 44 (54%) too low for metals' oxides. It orders only 24 of 35 clear pairs of films rightly, and wrongly makes nitride faster than silica in dilute HF, and Ge slower than Si in H₂O₂.", "Water's own path also runs in such a bath, so a barrier above water's doesn't mean that this etchant slows the step."], "members": [{"member": "Ge(SiH₃)(OH)₂–SiH₃", "ωB97M-V": 77.1, "PBE0-D3(BJ)": 74.6, "r²SCAN-D4": 71.3, "LC-ωPBE-D3(BJ)": 89.6, "CCSD(T)": 81.8, "ωB97M-V in C-PCM": 67.3}, {"member": "Ge(SiH₃)(OH)F–SiH₃", "ωB97M-V": 71.8, "PBE0-D3(BJ)": 71.3, "r²SCAN-D4": 69.8, "LC-ωPBE-D3(BJ)": 85.7, "ωB97M-V in C-PCM": 63.3}, {"member": "Ge(SiH₃)F₂–SiH₃", "ωB97M-V": 74.4, "PBE0-D3(BJ)": 73.4, "r²SCAN-D4": 65.1, "LC-ωPBE-D3(BJ)": 86.6, "ωB97M-V in C-PCM": 71.8}], "agreement": {"margin": 4.0, "all methods": {"on_each_member's_sign": {"agree": 3, "disagree": 0}, "on_each_pair's_order": {"agree": 0, "disagree": 2, "too_close_to_tell": 1}}, "PBE0-D3(BJ) against ωB97M-V": {"on_each_member's_sign": {"agree": 3, "disagree": 0}, "on_each_pair's_order": {"agree": 0, "disagree": 0, "too_close_to_tell": 3}, "mean_difference": -1.33, "mean_absolute_difference_as_percent_of_the_mean_size": 1.8, "mean_absolute_difference_in_changes_between_members_as_percent_of_their_mean_size": null}, "r²SCAN-D4 against ωB97M-V": {"on_each_member's_sign": {"agree": 3, "disagree": 0}, "on_each_pair's_order": {"agree": 0, "disagree": 0, "too_close_to_tell": 3}, "mean_difference": -5.7, "mean_absolute_difference_as_percent_of_the_mean_size": 7.7, "mean_absolute_difference_in_changes_between_members_as_percent_of_their_mean_size": null}, "LC-ωPBE-D3(BJ) against ωB97M-V": {"on_each_member's_sign": {"agree": 3, "disagree": 0}, "on_each_pair's_order": {"agree": 0, "disagree": 0, "too_close_to_tell": 3}, "mean_difference": 12.9, "mean_absolute_difference_as_percent_of_the_mean_size": 17.3, "mean_absolute_difference_in_changes_between_members_as_percent_of_their_mean_size": null}, "ωB97M-V in C-PCM against ωB97M-V": {"on_each_member's_sign": {"agree": 3, "disagree": 0}, "on_each_pair's_order": {"agree": 0, "disagree": 0, "too_close_to_tell": 3}, "mean_difference": -6.97, "mean_absolute_difference_as_percent_of_the_mean_size": 9.4, "mean_absolute_difference_in_changes_between_members_as_percent_of_their_mean_size": null}}}]}